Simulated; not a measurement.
{"formula": "Hf2I3Br3", "space_group": "P-62m", "property": "orbital make-up of the electronic states", "method": {"name": "r²SCAN+rVV10, with Löwdin's projections of the states", "program": "our DFT code", "known_error": "In our tests on 61 crystals, our DFT code and VASP agreed within 0.05 eV on a centre and 1 point on a share nine times in ten, but another choice of orbitals often changes a share by 10 to 60% of itself, and typically moves a centre by 0.1 eV, or by 0.3 for an early metal's d and 0.7 for a metal's p."}, "notes": ["Our DFT code projects the states on free atoms' orbitals, made orthogonal by Löwdin's method, and our own script averages over energy, so counts and shares are approximate.", "A shell's centre is the mean energy of the middle 80% of its filled states, over all its element's atoms, and its marks are the means around their 10% and 90% points. Its count includes its share of the bonds, so a formally empty shell has one too.", "Energies are from the valence-band top, and states are counted down to −17 eV. A shell may have gaps between its marks, so its centre is a mean and needn't be a level. Weight in a distant band can pull a mark far out, and the centre too.", "The shares of the highest filled and the lowest empty state are means over any states that are degenerate with them. Those within 0.3 eV can differ, since a flatter band nearby can outweigh that state.", "The rest of the states lies in shells that aren't named, such as most elements' outer s, or in no orbital, as between the atoms. Most metals' empty p shells aren't projected on, so their neighbours' counts and shares take in part of that weight.", "These states are calculated without spin–orbit coupling, which would split Br 4p, Hf 5d and I 5p."], "caution": "The crystal's structure or ground state is in some doubt; see the notes after the results.", "values": {"filled_shells": {"Hf 5d": {"electrons_per_atom": 2.7, "centre_eV": -4.19, "lower_mark_eV": null, "upper_mark_eV": -0.7}, "I 5p": {"electrons_per_atom": 5.2, "centre_eV": -4.43, "lower_mark_eV": -6.1, "upper_mark_eV": -3.2}, "Br 4p": {"electrons_per_atom": 5.3, "centre_eV": -5.08, "lower_mark_eV": -6.4, "upper_mark_eV": -3.6}}, "shares_within_0.3_eV_of_the_valence_band_top_percent": {"Hf 5d": 78, "I 5p": 11, "Br 4p": 7, "the rest": 5}, "shares_within_0.3_eV_of_the_conduction_band_bottom_percent": {"Hf 5d": 74, "I 5p": 13, "Br 4p": 6, "the rest": 7}, "shares_of_the_highest_filled_state_percent": {"Hf 5d": 78, "I 5p": 11, "Br 4p": 6, "the rest": 5}, "shares_of_the_lowest_empty_state_percent": {"Hf 5d": 70, "I 5p": 10, "Br 4p": 10, "the rest": 10}}, "structure": {"cell": {"a": 7.158, "c": 6.3}, "sites": [["Hf", "2e", 0, 0, 0.241], ["I", "3f", 0.3379, 0, 0], ["Br", "3g", 0.6993, 0, 0.5]], "relaxed_in": "r²SCAN+rVV10", "starting_structure": "a guess, made by putting other elements into another crystal's structure, and relaxing or resizing it with learned potentials"}, "ground_state": {"method": "r²SCAN+rVV10", "program": "our DFT code", "energy_above_hull_meV_per_atom": 9, "magnetic_order": "none"}, "notes_on_the_results": {"notes": ["Part of Hf 5d lies far down, among the s bands, which pull its lower mark down to −8.0 eV, so that isn't given as a value.", "The remaining notes are on the crystal's structure and ground state.", "In r²SCAN+rVV10, a gap as narrow as this crystal's is often half the real one, or less."]}, "run_times": {"this_property": ["Our DFT code, r²SCAN+rVV10 single point with density of states (8 atoms, 5×5×5 k-mesh, 9×9×9 k-mesh for the density of states): 21 s on 16 vCPUs (AMD EPYC)."]}}